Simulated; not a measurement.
{"series": "Diffusion of Al along interfaces of Mo (bcc)", "what_changes": "the liner or cap", "about": "These values are gathered from the members' own records, and the series may have further members that aren't given here. A pair of members is compared in the methods that have both. The methods disagree on it if two put it in opposite orders, each by more than any stated margin, and it's otherwise too close to tell if one is within that margin. Signs are counted likewise. A percentage is null where the mean size is within the margin. Agreement between methods doesn't show that they're right.", "quantities": [{"quantity": "activation energy in the easiest direction, in eV", "methods_and_checks": ["r²SCAN forms and saddles in the DFT code, from a learned potential's search, with the other methods as single points on those structures, scaled to their own lattices. They're at 0 K, with one defect in a small periodic cell. Each activation energy counts from the lowest state in its own cell, so an interface that binds the mover can have a higher one than the crystal and still carry more. H, B, C, N and O were made to travel only as interstitials. Guests weren't tried inside the liner or cap. This sort missed its lab check, of activation energies along wires' interfaces. Differences between liners or caps were off by 0.39 eV, or 128% of their measured size. Real liners and caps are often amorphous, and ours are crystals."], "members": [{"member": "coincidence interface of Mo(001) with TiN(001)", "r²SCAN": 2.94, "PBEsol": 2.88, "RPBE": 2.69}, {"member": "coincidence interface of Mo(110) with Si-terminated 3C-SiC(111)", "note": "For Al as an interstitial, or on a site beside an interstitial Mo atom, at the interface: the host can rebuild around it into a structure that is 0.68 eV lower in r²SCAN, at the relaxations' settings. That was set aside, so its forms here are only metastable, and a route through rebuilt ones might have a lower top.", "r²SCAN": 2.63, "PBEsol": 2.91, "RPBE": 2.48}, {"member": "coincidence interface of Mo(110) with Ta-terminated WC-type TaN(0001)", "r²SCAN": 4.38, "PBEsol": 4.23, "RPBE": 3.95}, {"member": "coincidence interface of Mo(110) with Ti-terminated TiN(111)", "r²SCAN": 4.14, "PBEsol": 4.08, "RPBE": 3.76}], "agreement": {"margin": 0.05, "all methods": {"on_each_member's_sign": {"agree": 4, "disagree": 0}, "on_each_pair's_order": {"agree": 5, "disagree": 0, "too_close_to_tell": 1}}, "PBEsol against r²SCAN": {"on_each_member's_sign": {"agree": 4, "disagree": 0}, "on_each_pair's_order": {"agree": 5, "disagree": 0, "too_close_to_tell": 1}, "mean_difference": 0.0025, "mean_absolute_difference_as_percent_of_the_mean_size": 3.9, "mean_absolute_difference_in_changes_between_members_as_percent_of_their_mean_size": 20.0}, "RPBE against r²SCAN": {"on_each_member's_sign": {"agree": 4, "disagree": 0}, "on_each_pair's_order": {"agree": 6, "disagree": 0}, "mean_difference": -0.302, "mean_absolute_difference_as_percent_of_the_mean_size": 8.6, "mean_absolute_difference_in_changes_between_members_as_percent_of_their_mean_size": 15.0}}}, {"quantity": "segregation energy of the lowest state, in eV (negative where it's bound)", "methods_and_checks": ["r²SCAN forms and saddles in the DFT code, from a learned potential's search, with the other methods as single points on those structures, scaled to their own lattices. They're at 0 K, with one defect in a small periodic cell. Each activation energy counts from the lowest state in its own cell, so an interface that binds the mover can have a higher one than the crystal and still carry more. H, B, C, N and O were made to travel only as interstitials. Guests weren't tried inside the liner or cap. This sort missed its lab check, of activation energies along wires' interfaces. Differences between liners or caps were off by 0.39 eV, or 128% of their measured size. Real liners and caps are often amorphous, and ours are crystals."], "members": [{"member": "coincidence interface of Mo(001) with TiN(001)", "r²SCAN": -1.02, "PBEsol": -1.0, "RPBE": -0.94}, {"member": "coincidence interface of Mo(110) with Si-terminated 3C-SiC(111)", "note": "For Al as an interstitial, or on a site beside an interstitial Mo atom, at the interface: the host can rebuild around it into a structure that is 0.68 eV lower in r²SCAN, at the relaxations' settings. That was set aside, so its forms here are only metastable, and a route through rebuilt ones might have a lower top.", "r²SCAN": 0.09, "PBEsol": 0.11, "RPBE": 0.1}, {"member": "coincidence interface of Mo(110) with Ta-terminated WC-type TaN(0001)", "r²SCAN": -0.19, "PBEsol": -0.14, "RPBE": -0.15}, {"member": "coincidence interface of Mo(110) with Ti-terminated TiN(111)", "r²SCAN": -0.13, "PBEsol": -0.1, "RPBE": -0.12}], "agreement": {"margin": 0.05, "all methods": {"on_each_member's_sign": {"agree": 4, "disagree": 0}, "on_each_pair's_order": {"agree": 5, "disagree": 0, "too_close_to_tell": 1}}, "PBEsol against r²SCAN": {"on_each_member's_sign": {"agree": 4, "disagree": 0}, "on_each_pair's_order": {"agree": 5, "disagree": 0, "too_close_to_tell": 1}, "mean_difference": 0.03, "mean_absolute_difference_as_percent_of_the_mean_size": 8.4, "mean_absolute_difference_in_changes_between_members_as_percent_of_their_mean_size": 2.9}, "RPBE against r²SCAN": {"on_each_member's_sign": {"agree": 4, "disagree": 0}, "on_each_pair's_order": {"agree": 5, "disagree": 0, "too_close_to_tell": 1}, "mean_difference": 0.035, "mean_absolute_difference_as_percent_of_the_mean_size": 9.8, "mean_absolute_difference_in_changes_between_members_as_percent_of_their_mean_size": 7.1}}}, {"quantity": "activation energy in the easiest direction less the perfect crystal's, in eV", "methods_and_checks": ["r²SCAN forms and saddles in the DFT code, from a learned potential's search, with the other methods as single points on those structures, scaled to their own lattices. They're at 0 K, with one defect in a small periodic cell. Each activation energy counts from the lowest state in its own cell, so an interface that binds the mover can have a higher one than the crystal and still carry more. H, B, C, N and O were made to travel only as interstitials. Guests weren't tried inside the liner or cap. This sort missed its lab check, of activation energies along wires' interfaces. Differences between liners or caps were off by 0.39 eV, or 128% of their measured size. Real liners and caps are often amorphous, and ours are crystals."], "members": [{"member": "coincidence interface of Mo(001) with TiN(001)", "r²SCAN": -1.51, "PBEsol": -1.39, "RPBE": -1.31}, {"member": "coincidence interface of Mo(110) with Si-terminated 3C-SiC(111)", "note": "For Al as an interstitial, or on a site beside an interstitial Mo atom, at the interface: the host can rebuild around it into a structure that is 0.68 eV lower in r²SCAN, at the relaxations' settings. That was set aside, so its forms here are only metastable, and a route through rebuilt ones might have a lower top.", "r²SCAN": -1.82, "PBEsol": -1.36, "RPBE": -1.51}, {"member": "coincidence interface of Mo(110) with Ta-terminated WC-type TaN(0001)", "r²SCAN": -0.07, "PBEsol": -0.04, "RPBE": -0.04}, {"member": "coincidence interface of Mo(110) with Ti-terminated TiN(111)", "r²SCAN": -0.31, "PBEsol": -0.2, "RPBE": -0.23}], "agreement": {"margin": 0.05, "all methods": {"on_each_member's_sign": {"agree": 3, "disagree": 0, "too_close_to_tell": 1}, "on_each_pair's_order": {"agree": 5, "disagree": 0, "too_close_to_tell": 1}}, "PBEsol against r²SCAN": {"on_each_member's_sign": {"agree": 3, "disagree": 0, "too_close_to_tell": 1}, "on_each_pair's_order": {"agree": 5, "disagree": 0, "too_close_to_tell": 1}, "mean_difference": 0.18, "mean_absolute_difference_as_percent_of_the_mean_size": 19.4, "mean_absolute_difference_in_changes_between_members_as_percent_of_their_mean_size": 20.2}, "RPBE against r²SCAN": {"on_each_member's_sign": {"agree": 3, "disagree": 0, "too_close_to_tell": 1}, "on_each_pair's_order": {"agree": 6, "disagree": 0}, "mean_difference": 0.155, "mean_absolute_difference_as_percent_of_the_mean_size": 16.7, "mean_absolute_difference_in_changes_between_members_as_percent_of_their_mean_size": 14.9}}}, {"quantity": "activation energy of that mover's dilute flux in the easiest direction less the perfect crystal's, in eV (with the segregation energy counted)", "methods_and_checks": ["r²SCAN forms and saddles in the DFT code, from a learned potential's search, with the other methods as single points on those structures, scaled to their own lattices. They're at 0 K, with one defect in a small periodic cell. Each activation energy counts from the lowest state in its own cell, so an interface that binds the mover can have a higher one than the crystal and still carry more. H, B, C, N and O were made to travel only as interstitials. Guests weren't tried inside the liner or cap. This sort missed its lab check, of activation energies along wires' interfaces. Differences between liners or caps were off by 0.39 eV, or 128% of their measured size. Real liners and caps are often amorphous, and ours are crystals."], "members": [{"member": "coincidence interface of Mo(001) with TiN(001)", "r²SCAN": -2.53, "PBEsol": -2.39, "RPBE": -2.24}, {"member": "coincidence interface of Mo(110) with Si-terminated 3C-SiC(111)", "note": "For Al as an interstitial, or on a site beside an interstitial Mo atom, at the interface: the host can rebuild around it into a structure that is 0.68 eV lower in r²SCAN, at the relaxations' settings. That was set aside, so its forms here are only metastable, and a route through rebuilt ones might have a lower top.", "r²SCAN": -1.73, "PBEsol": -1.25, "RPBE": -1.41}, {"member": "coincidence interface of Mo(110) with Ta-terminated WC-type TaN(0001)", "r²SCAN": -0.25, "PBEsol": -0.18, "RPBE": -0.18}, {"member": "coincidence interface of Mo(110) with Ti-terminated TiN(111)", "r²SCAN": -0.44, "PBEsol": -0.3, "RPBE": -0.35}], "agreement": {"margin": 0.05, "all methods": {"on_each_member's_sign": {"agree": 4, "disagree": 0}, "on_each_pair's_order": {"agree": 6, "disagree": 0}}, "PBEsol against r²SCAN": {"on_each_member's_sign": {"agree": 4, "disagree": 0}, "on_each_pair's_order": {"agree": 6, "disagree": 0}, "mean_difference": 0.207, "mean_absolute_difference_as_percent_of_the_mean_size": 16.8, "mean_absolute_difference_in_changes_between_members_as_percent_of_their_mean_size": 15.1}, "RPBE against r²SCAN": {"on_each_member's_sign": {"agree": 4, "disagree": 0}, "on_each_pair's_order": {"agree": 6, "disagree": 0}, "mean_difference": 0.192, "mean_absolute_difference_as_percent_of_the_mean_size": 15.6, "mean_absolute_difference_in_changes_between_members_as_percent_of_their_mean_size": 11.7}}}]}